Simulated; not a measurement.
{"formula": "La4Ni2Zn3", "space_group": "P2/m", "property": "Bader charges", "method": {"name": "r²SCAN, with Bader's analysis of the density", "program": "our DFT code", "known_error": "In our tests on over 100 crystals, our DFT code's and VASP's mean charges of an element differed by 0.01 e in the median, and by about 0.3 e at most, in perchlorates, where our DFT code's match a calculation with all the electrons."}, "notes": ["Sites are numbered by element in the order of the structure's list, and are given only where an element's atoms differ by 0.05 e or more.", "A Bader charge is not an oxidation state: in a salt it's usually smaller, and in an alloy it also counts how the atoms share the space.", "Our own script averages the atoms' charges, and gives any maximum of the density on a bond between two like atoms of a non-metal or metalloid to those atoms.", "Electrons between the atoms, as in an electride, count as an atom's unless the density has a maximum there."], "values": {"mean_charges_e": {"La": 1.15, "Ni": -0.98, "Zn": -0.88}, "charges_of_unlike_sites_e": {"La1": 1.04, "La2": 1.27}, "mean_basin_volumes_Å3": {"La": 24.2, "Ni": 18.9, "Zn": 25.3}}, "structure": {"cell": {"a": 7.291, "b": 3.791, "c": 7.914, "beta": 105.66}, "sites": [["La", "2m", 0.0777, 0, 0.7128], ["La", "2m", 0.3855, 0, 0.2013], ["Ni", "2n", 0.3431, 0.5, 0.8864], ["Zn", "1b", 0, 0.5, 0], ["Zn", "2n", 0.3163, 0.5, 0.5247]], "relaxed_in": "r²SCAN", "starting_structure": "a guess, made by putting other elements into another crystal's structure, and relaxing or resizing it with learned potentials"}, "ground_state": {"method": "r²SCAN", "program": "our DFT code", "energy_above_hull_meV_per_atom": 2, "magnetic_order": "none"}, "run_times": {"this_property": ["Our DFT code, r²SCAN single point with Bader charges (9 atoms, 432 k-points): 19 s on 16 vCPUs (AMD EPYC)."]}}